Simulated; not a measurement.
{"material": "R-3 CrBr₃(0001) on Fd-3m Si(110)", "family": "junctions of semiconductors and insulators", "design": {"substrate": "Si", "film": "CrBr3", "fit": 1}, "method": "One abrupt interface between two stoichiometric slabs in vacuum, at 0 K, with the film strained to the substrate. Indices are on the axes of each space group's standard setting. Each crystal was relaxed beforehand in r²SCAN+rVV10 in VASP. The learned potential PET-MAD ranked its faces and endings, and with D3 chose the arrangement, and but for magnetic metals and some other magnets set the film's thinning and inner displacements and each slab's far face, which DFT holds as they are. r²SCAN+rVV10 in our DFT code (PAW, 480 eV, dipole correction) relaxed up to 6 Å on each side of the interface, and the same atoms of each slab alone, for up to three pairs of endings. The values are those of the pair with the highest work of separation less the cost of its two cuts, which is the potential's less what the bare slabs gain in DFT. Band edges are those of the unstrained bulk crystals in HSE06, plus any spin–orbit shift from r²SCAN in VASP, lined up by the atoms' potentials in each slab's middle, and followed to the interface along any field there.", "check_against_measurements": {"summary": "The valence offsets were compared with published measurements on 103 pairs, whatever face was measured, and the conduction offsets on 40, many of them derived from measured gaps. They were 0.91 and 0.93 eV off (root mean square). Half of the valence offsets were within 0.38 eV, but 19 missed by over 1 eV, and the worst by 3.9 eV. Sorted afterwards, those with a face that is said to be made neutral by a partly filled plane, or with a warning of a field, did no better than predicting no change, and those with a gap of over 6 eV were about 1.2 eV off. The work and the dipole are unchecked. About a fifth of the library was added after this comparison: most of its magnets, ordered alloys and semimetals, every crystal of over 24 atoms, and those with Pr, Nd or a noble gas.", "properties": {"valence offset": {"bar": "missed, with a mean error in a change of 0.92 eV, against a bar of 0.35 and 1.76 for predicting no change", "least_change_taken_as_resolved": "0.95 eV"}, "conduction offset": {"bar": "missed, with a mean error in a change of 0.70 eV, against a bar of 0.35 and 1.42 for predicting no change", "least_change_taken_as_resolved": "0.95 eV"}}}, "known_limit": "Our DFT code often warns that a k-mesh, which is shifted off Γ, lacks the crystal's symmetry. For 107 bulk crystals with that warning, the HSE06 gaps were within 0.1 eV of VASP's. Its effect on the slabs is untested.", "warnings": ["HSE06 can miss a magnet's gap by over 1 eV. It makes those of iron(III)'s and chromium(III)'s oxides too wide, and those of manganese(II)'s compounds too narrow.", "Nothing tests how far the two crystals would react in time, or whether this interface could be grown. Other faces, endings or oxygen contents can give very different values."], "caution": "Some of these results are doubtful; see the notes after them.", "substrate": {"formula": "Si", "space_group": "Fd-3m", "lattice_lengths_A": [5.431, 5.431, 5.431], "face": "(110)", "cells_in_the_ending": 1, "outer_planes_before_relaxing": "Si₂, Si₂ at 1.9 Å", "hse06_gap_eV": 1.12, "r2scan_rvv10_gap_without_spin_orbit_coupling_eV": 0.72, "spin_orbit_coupling_included": false, "bare_ionisation_energy_eV": 5.4, "bare_electron_affinity_eV": 4.28}, "film": {"formula": "CrBr3", "space_group": "R-3", "lattice_lengths_A": [6.324, 6.324, 18.365], "face": "(0001)", "cells_in_the_ending": 1, "outer_planes_before_relaxing": "Br₃, Cr₂ at 1.4 Å, Br₃ at 2.9 Å", "on_the_relaxed_bare_face": "each element's outermost atom lies at a depth of 0.0 Å for Br and 1.5 Å for Cr", "note": "The lattice lengths are the unstrained crystal's, and the bare levels the strained film's.", "hse06_gap_eV": 3.0, "r2scan_rvv10_gap_without_spin_orbit_coupling_eV": 2.02, "spin_orbit_coupling_included": true, "bare_ionisation_energy_eV": 7.39, "bare_electron_affinity_eV": 4.39}, "fit": "5 cells of CrBr₃(0001) on 8 of Si(110), with [10-10] along [001], in 166.9 Å² and 328 atoms; the film is strained by −0.8% and −2.8% in the plane and +2.0% along its normal", "values": {"valence_offset_eV": -1.89, "conduction_offset_eV": -0.0, "work_of_separation_J_per_m2": 0.22, "shortest_distance_across_A": 3.31, "interface_dipole_eV": 0.11, "alignment": "between types I and II, as the two conduction edges are nearly level"}, "standard_errors": {}, "definitions": {"valence_offset_eV": "The film's valence edge less the substrate's.", "conduction_offset_eV": "The film's conduction edge less the substrate's.", "work_of_separation_J_per_m2": "The energy to part the interface into two relaxed slabs, with the film still strained.", "shortest_distance_across_A": "The shortest distance between an atom of the substrate and one of the film.", "interface_dipole_eV": "How far joining raises the film's levels against the substrate's, from where a common vacuum level puts them."}, "search": ["the learned potential PET-MAD, with D3's dispersion, relaxed 32 placings, and has a work of separation of 0.20 J/m² for this one", "Si ends, before relaxing and in one cell of its face, in Si₂, Si₂ at 1.9 Å", "CrBr₃ ends, before relaxing and in one cell of its face, in Br₃, Cr₂ at 1.4 Å, Br₃ at 2.9 Å", "the far face of Si, away from the interface, is capped with hydrogen, which the count of atoms includes", "the potential has no spin, and was given Al in place of Cr", "in the search, magnetic CrBr₃ kept its bulk's structure throughout"], "other_endings": [], "bonding": "shortest distance across 3.31 Å (Br–Si, the film's atom first); contacts within 1.17 times their covalent radii and 0.7 Å of both atoms' shortest: none", "magnetism": ["bulk CrBr₃ is ferromagnetic, with 3.0 µB on Cr and 3.0 µB for each formula unit, which came lowest from 8 collinear starts in VASP's r²SCAN before it was relaxed, though another nearly ties with it; longer and non-collinear orders weren't tried, and the real crystal's may differ", "in our DFT code's spheres, which differ from VASP's, its magnetic atoms nearest the interface have 2.8 µB on Cr, against 2.8 µB on Cr at the bare face; inside the slab they have 2.8 µB on Cr", "CrBr₃'s spin–orbit shifts are for one arbitrary direction of its spins", "with spins started as in the bulk, the joined cell has 89.7 µB, and its parts 90.0"], "moments_of_the_structures_atoms_bohr_magnetons": [-0.0, -0.0, 0.0, -0.0, -0.0, -0.0, 0.0, -0.0, -0.0, -0.0, 0.0, -0.0, -0.0, -0.0, 0.0, 0.0, -0.0, -0.0, -0.0, -0.0, -0.01, 0.01, 0.02, -0.02, -0.0, -0.0, -0.0, -0.0, -0.0, -0.0, 0.0, 0.0, -0.0, -0.0, 0.0, 0.0, -0.0, -0.0, 0.0, 0.0, -0.0, 0.0, 0.0, 0.0, 0.0, 0.0, 0.0, -0.01, -0.01, 0.0, 0.0, 0.0, -0.0, 0.0, 0.0, -0.0, -0.0, 0.0, 0.0, -0.0, -0.0, 0.0, 0.0, -0.0, -0.0, 0.0, 0.0, -0.0, -0.0, -0.0, 0.0, -0.0, -0.01, 0.0, 0.08, -0.02, -0.0, -0.0, -0.0, 0.0, 0.0, -0.0, -0.0, 0.0, -0.0, -0.0, -0.0, 0.0, 0.0, -0.0, -0.0, -0.0, -0.0, -0.0, -0.0, 0.0, -0.0, -0.0, 0.01, -0.0, -0.01, -0.01, -0.0, 0.0, -0.0, 0.0, 0.0, -0.0, -0.0, 0.0, 0.0, -0.0, -0.0, 0.0, -0.0, -0.0, -0.0, 0.0, -0.0, -0.0, -0.0, 0.0, -0.0, -0.0, -0.0, -0.0, 0.0, 0.01, -0.0, 0.0, -0.0, 0.0, 0.0, -0.0, -0.0, 0.0, 0.0, -0.0, -0.0, 0.0, -0.0, -0.0, -0.0, 0.0, 0.0, -0.0, -0.0, 0.0, -0.0, -0.0, -0.01, 0.0, -0.0, 0.0, -0.0, 0.0, -0.0, -0.0, -0.0, -0.0, -0.0, -0.0, -0.0, -0.0, 0.0, -0.0, -0.0, -0.0, 0.0, -0.0, -0.0, -0.0, -0.0, 0.0, -0.0, -0.0, 0.0, -0.01, -0.07, -0.1, -0.0, 0.0, 0.0, 0.0, 0.0, 0.0, 0.0, 0.0, 0.0, 0.0, 0.0, 0.0, 0.0, 0.0, -0.0, 0.0, 0.0, 0.0, -0.0, 0.0, 0.0, 0.0, 0.0, 0.0, 0.01, -0.01, 0.0, -0.0, -0.03, -0.03, -0.03, 2.82, 2.82, -0.03, -0.03, -0.03, -0.03, -0.03, -0.03, 2.82, 2.82, -0.03, -0.03, -0.03, -0.03, -0.03, -0.03, 2.83, 2.83, -0.04, -0.04, -0.03, -0.03, -0.03, -0.03, 2.82, 2.82, -0.03, -0.03, -0.03, -0.03, -0.03, -0.03, 2.82, 2.82, -0.03, -0.03, -0.03, -0.03, -0.03, -0.03, 2.85, 2.84, -0.03, -0.03, -0.03, -0.03, -0.03, -0.03, 2.82, 2.82, -0.03, -0.03, -0.03, -0.03, -0.03, -0.03, 2.82, 2.82, -0.03, -0.03, -0.03, -0.03, -0.03, -0.03, 2.84, 2.83, -0.03, -0.03, -0.04, -0.03, -0.03, -0.03, 2.82, 2.82, -0.03, -0.03, -0.03, -0.03, -0.03, -0.03, 2.82, 2.82, -0.03, -0.03, -0.03, -0.03, -0.03, -0.03, 2.84, 2.83, -0.03, -0.03, -0.03, -0.03, -0.03, -0.03, 2.82, 2.82, -0.03, -0.03, -0.03, -0.03, -0.03, -0.03, 2.82, 2.82, -0.03, -0.03, -0.03, -0.03, -0.03, -0.03, 2.85, 2.84, -0.03, -0.04, -0.04], "structure": {"cell_A": [[0.0, 10.862, 0.0], [-15.361, -5.431, 0.0], [0.0, 0.0, 56.0]], "symbols": "Si Si Si Si Si Si Si Si Si Si Si Si Si Si Si Si Si Si Si Si Si Si Si Si H H Si Si Si Si Si Si Si Si Si Si Si Si Si Si Si Si Si Si Si Si Si Si Si Si H H Si Si Si Si Si Si Si Si Si Si Si Si Si Si Si Si Si Si Si Si Si Si Si Si H H Si Si Si Si Si Si Si Si Si Si Si Si Si Si Si Si Si Si Si Si Si Si Si Si H H Si Si Si Si Si Si Si Si Si Si Si Si Si Si Si Si Si Si Si Si Si Si Si Si H H Si Si Si Si Si Si Si Si Si Si Si Si Si Si Si Si Si Si Si Si Si Si Si Si H H Si Si Si Si Si Si Si Si Si Si Si Si Si Si Si Si Si Si Si Si Si Si Si Si H H Si Si Si Si Si Si Si Si Si Si Si Si Si Si Si Si Si Si Si Si Si Si Si Si H H Br Br Br Cr Cr Br Br Br Br Br Br Cr Cr Br Br Br Br Br Br Cr Cr Br Br Br Br Br Br Cr Cr Br Br Br Br Br Br Cr Cr Br Br Br Br Br Br Cr Cr Br Br Br Br Br Br Cr Cr Br Br Br Br Br Br Cr Cr Br Br Br Br Br Br Cr Cr Br Br Br Br Br Br Cr Cr Br Br Br Br Br Br Cr Cr Br Br Br Br Br Br Cr Cr Br Br Br Br Br Br Cr Cr Br Br Br Br Br Br Cr Cr Br Br Br Br Br Br Cr Cr Br Br Br", "substrate_atoms": 208, "positions_from_the_learned_potential_A": [[-11.51, 1.35, 8.6], [-9.59, 0.02, 8.6], [-9.59, 4.08, 10.49], [-11.52, 2.72, 10.5], [-11.52, 1.36, 12.41], [-9.6, 0.0, 12.41], [-9.6, 4.07, 14.32], [-11.52, 2.72, 14.32], [-11.52, 1.36, 16.24], [-9.6, 0.0, 16.24], [-9.6, 4.07, 18.16], [-11.52, 2.72, 18.16], [-11.52, 1.36, 20.08], [-9.6, 0.0, 20.08], [-9.6, 4.07, 22.0], [-11.52, 2.72, 22.0], [-11.52, 1.36, 23.92], [-9.6, 0.0, 23.92], [-9.61, 4.07, 25.85], [-11.53, 2.72, 25.84], [-11.54, 1.35, 27.77], [-9.6, 0.04, 27.75], [-9.48, 3.74, 29.29], [-11.54, 2.81, 29.57], [-11.51, 2.22, 7.38], [-9.59, -0.85, 7.38], [-11.51, 6.79, 8.6], [-9.59, 5.45, 8.6], [-9.59, -1.35, 10.49], [-11.52, -2.71, 10.5], [-11.52, 6.79, 12.41], [-9.6, 5.44, 12.41], [-9.6, -1.36, 14.32], [-11.52, -2.72, 14.32], [-11.52, 6.79, 16.24], [-9.6, 5.43, 16.24], [-9.6, -1.36, 18.16], [-11.52, -2.72, 18.16], [-11.52, -4.07, 20.08], [-9.6, 5.43, 20.08], [-9.6, -1.36, 22.0], [-11.52, -2.72, 22.0], [-11.52, 6.79, 23.92], [-9.6, 5.43, 23.92], [-9.6, -1.36, 25.85], [-11.53, -2.72, 25.86], [-11.53, -4.01, 27.87], [-9.63, 5.47, 27.75], [-9.75, -1.68, 29.29], [-11.54, -2.97, 30.03], [-11.51, -3.21, 7.38], [-9.59, 4.58, 7.38], [-7.67, 1.35, 8.6], [-5.75, 0.02, 8.6], [-5.75, 4.08, 10.49], [-7.67, 2.72, 10.5], [-7.68, 1.36, 12.41], [-5.76, 0.0, 12.41], [-5.76, 4.07, 14.32], [-7.68, 2.72, 14.32], [-7.68, 1.36, 16.24], [-5.76, 0.0, 16.24], [-5.76, 4.07, 18.16], [-7.68, 2.72, 18.16], [-7.68, 1.36, 20.08], [-5.76, 0.0, 20.08], [-5.76, 4.07, 22.0], [-7.68, 2.72, 22.0], [-7.68, 1.36, 23.92], [-5.76, 0.0, 23.92], [-5.76, 4.07, 25.85], [-7.69, 2.71, 25.86], [-7.69, 1.42, 27.87], [-5.77, 0.06, 27.78], [-5.88, 3.78, 29.33], [-7.68, 2.47, 30.02], [-7.67, 2.22, 7.38], [-5.75, -0.85, 7.38], [-7.67, 6.79, 8.6], [-5.75, 5.45, 8.6], [-5.75, -1.35, 10.49], [-7.67, -2.71, 10.5], [-7.68, 6.79, 12.41], [-5.76, 5.44, 12.41], [-5.76, -1.36, 14.32], [-7.68, 8.15, 14.32], [-7.68, 6.79, 16.24], [-5.76, 5.43, 16.24], [-5.76, -1.36, 18.16], [-7.68, -2.72, 18.16], [-7.68, 6.79, 20.08], [-5.76, 5.43, 20.08], [-5.76, -1.36, 22.0], [-7.68, 8.15, 22.0], [-7.68, 6.79, 23.92], [-5.76, 5.43, 23.92], [-5.76, -1.34, 25.86], [-7.68, -2.71, 25.84], [-7.7, 6.79, 27.77], [-5.76, 5.47, 27.75], [-5.62, -1.7, 29.27], [-7.69, -2.61, 29.57], [-7.67, 7.65, 7.38], [-5.75, 4.58, 7.38], [-3.83, 1.35, 8.6], [-1.91, 0.02, 8.6], [-1.91, 4.08, 10.49], [-3.83, 2.72, 10.5], [-3.84, 1.36, 12.41], [-1.92, 0.0, 12.41], [-1.92, 4.07, 14.32], [-3.84, 2.72, 14.32], [-3.84, 1.36, 16.24], [-1.92, 0.0, 16.24], [-1.92, 4.07, 18.16], [-3.84, 2.72, 18.16], [-3.84, 1.36, 20.08], [-1.92, 0.0, 20.08], [-1.92, 4.07, 22.0], [-3.84, 2.72, 22.0], [-3.84, 1.36, 23.92], [-1.92, 0.0, 23.92], [-1.93, 4.07, 25.83], [-3.84, 2.71, 25.84], [-3.81, 1.34, 27.79], [-1.93, -0.05, 27.78], [-1.94, 4.44, 29.95], [-3.72, 3.06, 29.36], [-3.83, 2.22, 7.38], [-1.91, 10.01, 7.38], [-3.83, 6.79, 8.6], [-1.91, 5.45, 8.6], [-1.91, 9.51, 10.49], [-3.83, 8.15, 10.5], [-3.84, 6.79, 12.41], [-1.92, 5.44, 12.41], [-1.92, 9.5, 14.32], [-3.84, 8.15, 14.32], [-3.84, 6.79, 16.24], [-1.92, 5.43, 16.24], [-1.92, 9.5, 18.16], [-3.84, 8.15, 18.16], [-3.84, 6.79, 20.08], [-1.92, 5.43, 20.08], [-1.92, 9.5, 22.0], [-3.84, 8.15, 22.0], [-3.84, 6.79, 23.92], [-1.92, 5.43, 23.92], [-1.92, 9.48, 25.83], [-3.85, 8.14, 25.85], [-3.83, 6.83, 27.82], [-1.94, 5.39, 27.77], [-1.94, 9.02, 29.3], [-3.83, 7.88, 29.98], [-3.83, 7.65, 7.38], [-1.91, 4.58, 7.38], [-15.35, -4.08, 8.6], [-13.43, 5.45, 8.6], [-13.43, -1.35, 10.49], [-15.36, -2.71, 10.5], [-15.36, -4.07, 12.41], [-13.44, 5.44, 12.41], [-13.44, -1.36, 14.32], [0.0, 2.72, 14.32], [0.0, 1.36, 16.24], [-13.44, 5.43, 16.24], [-13.44, -1.36, 18.16], [0.0, 2.72, 18.16], [0.0, 1.36, 20.08], [-13.44, 5.43, 20.08], [-13.44, -1.36, 22.0], [-15.36, -2.72, 22.0], [-15.36, -4.07, 23.92], [-13.44, 5.43, 23.92], [-13.45, -1.36, 25.85], [-0.02, 2.71, 25.84], [-0.05, 1.35, 27.79], [-13.46, 5.5, 27.77], [-13.35, -1.66, 29.34], [-0.15, 3.06, 29.38], [-15.35, -3.21, 7.38], [-13.43, 4.58, 7.38], [-15.35, 1.35, 8.6], [-13.43, 0.02, 8.6], [-13.43, 4.08, 10.49], [-15.36, 2.72, 10.5], [-15.36, 1.36, 12.41], [-13.44, 0.0, 12.41], [-13.44, 4.07, 14.32], [0.0, 8.15, 14.32], [0.0, 6.79, 16.24], [-13.44, 0.0, 16.24], [-13.44, 4.07, 18.16], [0.0, 8.15, 18.16], [0.0, 6.79, 20.08], [-13.44, 0.0, 20.08], [-13.44, 4.07, 22.0], [-15.36, 2.72, 22.0], [-15.36, 1.36, 23.92], [-13.44, 0.0, 23.92], [-13.45, 4.09, 25.86], [-15.36, 2.71, 25.85], [-0.03, 6.81, 27.81], [-13.46, 0.02, 27.76], [-13.6, 3.74, 29.26], [-0.02, 7.88, 29.95], [-15.35, 2.22, 7.38], [-13.43, -0.85, 7.38], [-0.59, 2.11, 48.62], [-3.49, 0.21, 48.62], [-3.65, 3.73, 48.62], [-14.86, -1.6, 47.16], [-2.57, 2.02, 47.15], [-1.49, 3.73, 45.69], [-13.95, 0.2, 45.69], [-13.79, -3.31, 45.69], [-3.66, 0.3, 42.37], [-3.49, 3.83, 42.37], [-0.58, 1.92, 42.37], [-2.57, 2.02, 40.91], [-2.57, 5.64, 40.91], [-4.56, 1.92, 39.45], [-1.66, 3.82, 39.45], [-1.5, 0.31, 39.45], [-12.88, -1.51, 36.13], [-0.41, 2.02, 36.13], [-0.58, 5.54, 36.13], [-14.86, -5.22, 34.67], [-14.86, -1.6, 34.66], [-13.78, 0.11, 33.2], [-13.95, -3.42, 33.2], [-1.5, 3.93, 33.2], [-6.73, 2.11, 48.62], [-9.63, 0.21, 48.62], [-9.79, 3.73, 48.62], [-5.65, 3.83, 47.16], [-8.72, 2.02, 47.15], [-7.63, 3.73, 45.69], [-4.73, 5.63, 45.69], [-4.57, 2.12, 45.69], [-9.8, 0.3, 42.37], [-9.63, 3.83, 42.37], [-6.72, 1.92, 42.37], [-8.72, 2.02, 40.91], [-8.72, 5.64, 40.91], [-10.71, 1.92, 39.45], [-7.81, 3.82, 39.45], [-7.64, 0.31, 39.45], [-3.66, 3.93, 36.13], [-6.56, 2.02, 36.13], [-6.72, 5.54, 36.13], [-5.65, 0.21, 34.67], [-5.65, 3.83, 34.66], [-4.56, 5.54, 33.2], [-4.73, 2.01, 33.2], [-7.64, 3.93, 33.2], [-3.66, 7.55, 48.62], [-6.56, 5.64, 48.62], [-6.72, -1.7, 48.62], [-2.57, 9.26, 47.16], [-5.65, 7.45, 47.15], [-4.56, 9.16, 45.69], [-1.66, 0.2, 45.69], [-1.5, 7.55, 45.69], [-6.73, 5.74, 42.37], [-6.56, -1.6, 42.37], [-3.65, 7.35, 42.37], [-5.65, 7.45, 40.91], [-5.65, 0.21, 40.91], [-7.63, 7.35, 39.45], [-4.73, -1.61, 39.45], [-4.57, 5.74, 39.45], [-0.59, 9.36, 36.13], [-3.49, 7.45, 36.13], [-3.65, 0.11, 36.13], [-2.57, 5.64, 34.67], [-2.57, 9.26, 34.66], [-1.49, 0.11, 33.2], [-1.66, 7.44, 33.2], [-4.57, -1.5, 33.2], [-12.88, 2.11, 48.62], [-0.41, 5.64, 48.62], [-0.58, 9.16, 48.62], [-11.79, 3.83, 47.16], [-14.86, 2.02, 47.15], [-13.78, 3.73, 45.69], [-10.88, 5.63, 45.69], [-10.71, 2.12, 45.69], [-0.59, 5.74, 42.37], [-0.41, 9.26, 42.37], [-12.87, 1.92, 42.37], [-14.86, 2.02, 40.91], [-14.86, -5.22, 40.91], [-1.49, 7.35, 39.45], [-13.95, 3.82, 39.45], [-13.79, 0.31, 39.45], [-9.8, 3.93, 36.13], [-12.7, 2.02, 36.13], [-12.87, 5.54, 36.13], [-11.79, 0.21, 34.67], [-11.79, 3.83, 34.66], [-10.71, 5.54, 33.2], [-10.88, 2.01, 33.2], [-13.79, 3.93, 33.2], [-9.8, -3.32, 48.62], [-12.7, 5.64, 48.62], [-12.87, -1.7, 48.62], [-8.72, -1.6, 47.16], [-11.79, -3.41, 47.15], [-10.71, -1.7, 45.69], [-7.81, 0.2, 45.69], [-7.64, 7.55, 45.69], [-12.88, 5.74, 42.37], [-12.7, -1.6, 42.37], [-9.79, 7.35, 42.37], [-11.79, -3.41, 40.91], [-11.79, 0.21, 40.91], [-13.78, -3.51, 39.45], [-10.88, -1.61, 39.45], [-10.71, 5.74, 39.45], [-6.73, -1.51, 36.13], [-9.63, 7.45, 36.13], [-9.79, 0.11, 36.13], [-8.72, 5.64, 34.67], [-8.72, -1.6, 34.66], [-7.63, 0.11, 33.2], [-7.81, 7.44, 33.2], [-10.71, -1.5, 33.2]], "relaxed_positions_A": [[-11.51, 1.35, 8.6], [-9.59, 0.02, 8.6], [-9.59, 4.08, 10.49], [-11.52, 2.72, 10.5], [-11.52, 1.36, 12.41], [-9.6, 0.0, 12.41], [-9.6, 4.07, 14.32], [-11.52, 2.72, 14.32], [-11.52, 1.36, 16.24], [-9.6, 0.0, 16.24], [-9.6, 4.07, 18.16], [-11.52, 2.72, 18.16], [-11.52, 1.36, 20.08], [-9.6, 0.0, 20.08], [-9.6, 4.07, 22.0], [-11.52, 2.72, 22.0], [-11.52, 1.36, 23.92], [-9.6, 0.0, 23.92], [-9.61, 4.08, 25.84], [-11.53, 2.72, 25.85], [-11.52, 1.4, 27.79], [-9.6, 0.05, 27.77], [-9.58, 3.67, 29.22], [-11.54, 2.58, 29.83], [-11.51, 2.22, 7.38], [-9.59, -0.85, 7.38], [-11.51, 6.79, 8.6], [-9.59, 5.45, 8.6], [-9.59, -1.35, 10.49], [-11.52, -2.71, 10.5], [-11.52, 6.79, 12.41], [-9.6, 5.44, 12.41], [-9.6, -1.36, 14.32], [-11.52, -2.72, 14.32], [-11.52, 6.79, 16.24], [-9.6, 5.43, 16.24], [-9.6, -1.36, 18.16], [-11.52, -2.72, 18.16], [-11.52, -4.07, 20.08], [-9.6, 5.43, 20.08], [-9.6, -1.36, 22.0], [-11.52, -2.72, 22.0], [-11.52, 6.79, 23.92], [-9.6, 5.43, 23.92], [-9.6, -1.36, 25.85], [-11.52, -2.73, 25.87], [-11.52, -4.01, 27.85], [-9.61, 5.47, 27.77], [-9.62, -1.76, 29.21], [-11.49, -2.93, 29.98], [-11.51, -3.21, 7.38], [-9.59, 4.58, 7.38], [-7.67, 1.35, 8.6], [-5.75, 0.02, 8.6], [-5.75, 4.08, 10.49], [-7.67, 2.72, 10.5], [-7.68, 1.36, 12.41], [-5.76, 0.0, 12.41], [-5.76, 4.07, 14.32], [-7.68, 2.72, 14.32], [-7.68, 1.36, 16.24], [-5.76, 0.0, 16.24], [-5.76, 4.07, 18.16], [-7.68, 2.72, 18.16], [-7.68, 1.36, 20.08], [-5.76, 0.0, 20.08], [-5.76, 4.07, 22.0], [-7.68, 2.72, 22.0], [-7.68, 1.36, 23.92], [-5.76, 0.0, 23.92], [-5.77, 4.07, 25.84], [-7.69, 2.71, 25.86], [-7.7, 1.44, 27.85], [-5.78, 0.07, 27.79], [-5.89, 3.79, 29.3], [-7.72, 2.5, 30.0], [-7.67, 2.22, 7.38], [-5.75, -0.85, 7.38], [-7.67, 6.79, 8.6], [-5.75, 5.45, 8.6], [-5.75, -1.35, 10.49], [-7.67, -2.71, 10.5], [-7.68, 6.79, 12.41], [-5.76, 5.44, 12.41], [-5.76, -1.36, 14.32], [-7.68, 8.15, 14.32], [-7.68, 6.79, 16.24], [-5.76, 5.43, 16.24], [-5.76, -1.36, 18.16], [-7.68, -2.72, 18.16], [-7.68, 6.79, 20.08], [-5.76, 5.43, 20.08], [-5.76, -1.36, 22.0], [-7.68, 8.15, 22.0], [-7.68, 6.79, 23.92], [-5.76, 5.43, 23.92], [-5.76, -1.35, 25.86], [-7.68, -2.71, 25.85], [-7.71, 6.83, 27.79], [-5.79, 5.49, 27.73], [-5.73, -1.77, 29.17], [-7.67, -2.85, 29.84], [-7.67, 7.65, 7.38], [-5.75, 4.58, 7.38], [-3.83, 1.35, 8.6], [-1.91, 0.02, 8.6], [-1.91, 4.08, 10.49], [-3.83, 2.72, 10.5], [-3.84, 1.36, 12.41], [-1.92, 0.0, 12.41], [-1.92, 4.07, 14.32], [-3.84, 2.72, 14.32], [-3.84, 1.36, 16.24], [-1.92, 0.0, 16.24], [-1.92, 4.07, 18.16], [-3.84, 2.72, 18.16], [-3.84, 1.36, 20.08], [-1.92, 0.0, 20.08], [-1.92, 4.07, 22.0], [-3.84, 2.72, 22.0], [-3.84, 1.36, 23.92], [-1.92, 0.0, 23.92], [-1.93, 4.08, 25.85], [-3.84, 2.72, 25.84], [-3.81, 1.35, 27.78], [-1.92, -0.03, 27.79], [-1.93, 4.44, 30.02], [-3.71, 3.12, 29.29], [-3.83, 2.22, 7.38], [-1.91, 10.01, 7.38], [-3.83, 6.79, 8.6], [-1.91, 5.45, 8.6], [-1.91, 9.51, 10.49], [-3.83, 8.15, 10.5], [-3.84, 6.79, 12.41], [-1.92, 5.44, 12.41], [-1.92, 9.5, 14.32], [-3.84, 8.15, 14.32], [-3.84, 6.79, 16.24], [-1.92, 5.43, 16.24], [-1.92, 9.5, 18.16], [-3.84, 8.15, 18.16], [-3.84, 6.79, 20.08], [-1.92, 5.43, 20.08], [-1.92, 9.5, 22.0], [-3.84, 8.15, 22.0], [-3.84, 6.79, 23.92], [-1.92, 5.43, 23.92], [-1.93, 9.48, 25.84], [-3.85, 8.12, 25.87], [-3.83, 6.79, 27.82], [-1.94, 5.36, 27.81], [-1.93, 9.03, 29.25], [-3.86, 7.91, 29.94], [-3.83, 7.65, 7.38], [-1.91, 4.58, 7.38], [-15.35, -4.08, 8.6], [-13.43, 5.45, 8.6], [-13.43, -1.35, 10.49], [-15.36, -2.71, 10.5], [-15.36, -4.07, 12.41], [-13.44, 5.44, 12.41], [-13.44, -1.36, 14.32], [0.0, 2.72, 14.32], [0.0, 1.36, 16.24], [-13.44, 5.43, 16.24], [-13.44, -1.36, 18.16], [0.0, 2.72, 18.16], [0.0, 1.36, 20.08], [-13.44, 5.43, 20.08], [-13.44, -1.36, 22.0], [-15.36, -2.72, 22.0], [-15.36, -4.07, 23.92], [-13.44, 5.43, 23.92], [-13.44, -1.37, 25.84], [-0.01, 2.72, 25.85], [-0.04, 1.35, 27.78], [-13.44, 5.5, 27.79], [-13.31, -1.65, 29.29], [-0.13, 3.08, 29.35], [-15.35, -3.21, 7.38], [-13.43, 4.58, 7.38], [-15.35, 1.35, 8.6], [-13.43, 0.02, 8.6], [-13.43, 4.08, 10.49], [-15.36, 2.72, 10.5], [-15.36, 1.36, 12.41], [-13.44, 0.0, 12.41], [-13.44, 4.07, 14.32], [0.0, 8.15, 14.32], [0.0, 6.79, 16.24], [-13.44, 0.0, 16.24], [-13.44, 4.07, 18.16], [0.0, 8.15, 18.16], [0.0, 6.79, 20.08], [-13.44, 0.0, 20.08], [-13.44, 4.07, 22.0], [-15.36, 2.72, 22.0], [-15.36, 1.36, 23.92], [-13.44, 0.0, 23.92], [-13.46, 4.08, 25.86], [-15.37, 2.68, 25.87], [-0.03, 6.78, 27.83], [-13.43, 0.06, 27.74], [-13.49, 3.66, 29.17], [-0.0, 7.92, 29.93], [-15.35, 2.22, 7.38], [-13.43, -0.85, 7.38], [-0.55, 2.11, 48.54], [-3.45, 0.21, 48.54], [-3.62, 3.73, 48.54], [-14.83, -1.6, 47.08], [-2.54, 2.02, 47.07], [-1.46, 3.73, 45.62], [-13.92, 0.2, 45.62], [-13.75, -3.31, 45.62], [-3.63, 0.3, 42.3], [-3.45, 3.83, 42.3], [-0.55, 1.92, 42.3], [-2.54, 2.02, 40.84], [-2.54, 5.64, 40.83], [-4.53, 1.92, 39.37], [-1.63, 3.82, 39.37], [-1.47, 0.31, 39.37], [-12.84, -1.52, 36.12], [-0.43, 2.0, 36.09], [-0.56, 5.55, 36.12], [-14.86, -5.22, 34.63], [-14.85, -1.61, 34.67], [-13.8, 0.11, 33.18], [-13.92, -3.41, 33.18], [-1.52, 3.88, 33.26], [-6.7, 2.11, 48.54], [-9.6, 0.21, 48.54], [-9.76, 3.73, 48.54], [-5.61, 3.83, 47.08], [-8.69, 2.02, 47.07], [-7.6, 3.73, 45.62], [-4.7, 5.63, 45.62], [-4.54, 2.12, 45.62], [-9.77, 0.3, 42.3], [-9.6, 3.83, 42.3], [-6.69, 1.92, 42.3], [-8.69, 2.02, 40.84], [-8.69, 5.64, 40.83], [-10.67, 1.92, 39.37], [-7.77, 3.82, 39.37], [-7.61, 0.31, 39.37], [-3.64, 3.91, 36.12], [-6.59, 2.02, 36.09], [-6.7, 5.55, 36.12], [-5.65, 0.22, 34.64], [-5.65, 3.83, 34.64], [-4.58, 5.54, 33.17], [-4.72, 2.02, 33.17], [-7.67, 3.93, 33.21], [-3.63, 7.55, 48.54], [-6.53, 5.64, 48.54], [-6.69, -1.7, 48.54], [-2.54, 9.26, 47.08], [-5.61, 7.45, 47.07], [-4.53, 9.16, 45.62], [-1.63, 0.2, 45.62], [-1.47, 7.55, 45.62], [-6.7, 5.74, 42.3], [-6.53, -1.6, 42.3], [-3.62, 7.35, 42.3], [-5.61, 7.45, 40.84], [-5.61, 0.21, 40.83], [-7.6, 7.35, 39.37], [-4.7, -1.61, 39.37], [-4.54, 5.74, 39.37], [-0.55, 9.34, 36.08], [-3.52, 7.47, 36.09], [-3.62, 0.13, 36.08], [-2.58, 5.64, 34.67], [-2.57, 9.25, 34.63], [-1.51, 0.11, 33.14], [-1.62, 7.43, 33.21], [-4.59, -1.51, 33.17], [-12.84, 2.11, 48.54], [-0.38, 5.64, 48.54], [-0.55, 9.16, 48.54], [-11.76, 3.83, 47.08], [-14.83, 2.02, 47.07], [-13.75, 3.73, 45.62], [-10.85, 5.63, 45.62], [-10.68, 2.12, 45.62], [-0.55, 5.74, 42.3], [-0.38, 9.26, 42.3], [-12.83, 1.92, 42.3], [-14.83, 2.02, 40.84], [-14.83, -5.22, 40.83], [-1.46, 7.35, 39.37], [-13.92, 3.82, 39.37], [-13.75, 0.31, 39.37], [-9.79, 3.91, 36.13], [-12.75, 2.03, 36.1], [-12.85, 5.56, 36.09], [-11.79, 0.22, 34.67], [-11.78, 3.82, 34.65], [-10.72, 5.55, 33.19], [-10.83, 2.01, 33.24], [-13.79, 3.92, 33.16], [-9.77, -3.32, 48.54], [-12.67, 5.64, 48.54], [-12.83, -1.7, 48.54], [-8.69, -1.6, 47.08], [-11.76, -3.41, 47.07], [-10.67, -1.7, 45.62], [-7.77, 0.2, 45.62], [-7.61, 7.55, 45.62], [-12.84, 5.74, 42.3], [-12.67, -1.6, 42.3], [-9.76, 7.35, 42.3], [-11.76, -3.41, 40.84], [-11.76, 0.21, 40.83], [-13.75, -3.51, 39.37], [-10.85, -1.61, 39.37], [-10.68, 5.74, 39.37], [-6.69, -1.52, 36.1], [-9.67, 7.46, 36.12], [-9.77, 0.13, 36.12], [-8.72, 5.65, 34.68], [-8.72, -1.61, 34.67], [-7.66, 0.11, 33.18], [-7.79, 7.44, 33.23], [-10.73, -1.51, 33.21]], "largest_force_eV_per_A": 0.054}, "notes_on_the_results": {"warnings": ["Alone, the slab of Si has states deep in its gap, as a face that isn't fully reconstructed does. Its bare levels, the dipole and the work may therefore be far from a real surface's, and so may the line-up where the crystals hardly bond.", "The joined cell has next to no gap in r²SCAN, so the offsets depend on how the states there are filled."]}, "run_times": ["structure search with the learned potential PET-MAD and D3 (328 atoms): 629 s on 16 vCPUs (AMD EPYC).", "r²SCAN+rVV10 potentials and edges of a bulk crystal in our DFT code, 2 runs (2 to 8 atoms): 5 to 20 s each on 16 vCPUs (Intel Xeon).", "HSE06 band edges of a bulk crystal in our DFT code, 2 runs (2 to 8 atoms): 6 to 19 s each on 16 vCPUs (AMD EPYC, Intel Xeon).", "r²SCAN+rVV10 relaxation of a slab in our DFT code (328 atoms): 4,540 s on 60 vCPUs (Intel Xeon).", "r²SCAN+rVV10 single point of a slab in our DFT code (328 atoms): 1,155 s on 60 vCPUs (Intel Xeon).", "r²SCAN+rVV10 relaxation of a slab in our DFT code, 2 runs (120 to 208 atoms): 214 to 367 s each on 16 vCPUs (AMD EPYC, Intel Xeon).", "r²SCAN+rVV10 single point of a slab in our DFT code, 2 runs (120 to 208 atoms): 67 to 440 s each on 16 vCPUs (AMD EPYC, Intel Xeon)."]}